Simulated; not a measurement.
{"material": "Fm-3m Ag(111) on C2/m AlNbO₄(110)", "family": "metals on semiconductors and insulators", "design": {"substrate": "AlNbO4", "film": "Ag", "fit": 1}, "method": "One abrupt interface between two stoichiometric slabs in vacuum, at 0 K, with the film strained to the substrate. Indices are on the axes of each space group's standard setting. Each crystal was relaxed beforehand in r²SCAN+rVV10 in VASP. The learned potential PET-MAD ranked its faces and endings, and with D3 chose the arrangement, and but for magnetic metals and some other magnets set the film's thinning and inner displacements and each slab's far face, which DFT holds as they are. r²SCAN+rVV10 in our DFT code (PAW, 480 eV, dipole correction) relaxed up to 6 Å on each side of the interface, and the same atoms of each slab alone, for up to three pairs of endings. The values are those of the pair with the highest work of separation less the cost of its two cuts, which is the potential's less what the bare slabs gain in DFT. Band edges are those of the unstrained bulk crystals in HSE06, plus any spin–orbit shift from r²SCAN in VASP, lined up by the atoms' potentials in each slab's middle, and followed to the interface along any field there.", "check_against_measurements": {"summary": "The barriers were compared with published measurements on 249 pairs, whatever face was measured and with a pair's two barriers related by its measured gap, and were 0.45 eV off for electrons and 0.53 for holes (root mean square), with the largest misses on wide gaps. Their differences between two substrates under one metal beat predicting none, though for electrons only narrowly without the gaps of over 5 eV, but those between two metals on one substrate didn't: they were 0.44 eV off against 0.38, though 70% of those measured at 0.2 eV or more had the right sign. The works were compared with those of 62 pairs, mostly from liquid drops on ceramics or glass and then raised by 28% (the median by which the solid metals' calculated surface energies exceed their liquids' measured surface tensions), and were 0.76 J/m² too high on average, most of all on nitrides, SiC and diamond, and their differences were worse than predicting none (1.04 against 0.54 J/m²). The dipole is unchecked. Where two metals' barriers were calculated to differ by 0.65 eV or more, the measured difference was typically a third of that, so a ranking of metals is the calculation's, and may not hold in real contacts. The 25 electron barriers that were calculated at 0.6 eV or less, with 1.5 eV or more for holes, were 0.5 eV too low on average. About a fifth of the library was added after this comparison: most of its magnets, ordered alloys and semimetals, every crystal of over 24 atoms, and those with Pr, Nd or a noble gas. Eleven electron barriers with those metals, seven of them Cr's, were then 0.77 eV off, or 0.43 without Cr on BN, which was 2.2 eV too low. Three more were stopped unfinished.", "properties": {"electron barrier": {"bar": "missed, with an error in a change of substrate of 0.63 eV, against a bar of 0.40 and 1.31 for predicting no change", "least_change_taken_as_resolved": "0.65 eV"}, "hole barrier": {"bar": "missed, with an error in a change of substrate of 0.80 eV, against a bar of 0.40 and 1.71 for predicting no change", "least_change_taken_as_resolved": "0.8 eV"}}, "failed": {"a barrier's change between two metals on one substrate": "an error of 0.44 eV, against a bar of 0.40 and 0.38 for predicting no change", "work of separation": "an error in a change of 1.04 J/m², against a bar of 0.45 and 0.54 for predicting no change"}}, "warnings": ["Nothing tests how far the two crystals would react in time, or whether this interface could be grown. Other faces, endings or oxygen contents can give very different values."], "caution": "Some of these results are doubtful; see the notes after them.", "substrate": {"formula": "AlNbO4", "space_group": "C2/m", "lattice_lengths_A": [12.107, 3.755, 6.469], "face": "(110)", "cells_in_the_ending": 1, "outer_planes_before_relaxing": "O, AlO at 0.4 Å, NbO₂ at 0.9 Å, NbO₂ at 1.6 Å", "on_the_relaxed_bare_face": "each element's outermost atom lies at a depth of 0.0 Å for O, 0.6 Å for Al and 0.9 Å for Nb", "hse06_gap_eV": 5.12, "r2scan_rvv10_gap_without_spin_orbit_coupling_eV": 4.04, "spin_orbit_coupling_included": true, "bare_ionisation_energy_eV": 8.38, "bare_electron_affinity_eV": 3.27}, "film": {"formula": "Ag", "space_group": "Fm-3m", "lattice_lengths_A": [4.083, 4.083, 4.083], "face": "(111)", "cells_in_the_ending": 1, "outer_planes_before_relaxing": "Ag, Ag at 2.4 Å", "note": "The lattice lengths are the unstrained crystal's, and the bare levels the strained film's.", "bare_work_function_eV": 4.54}, "fit": "11 cells of Ag(111) on 2 of AlNbO₄(110), with [21-3] along [1-12], in 78.4 Å² and 199 atoms; the film is strained by +1.0% and −2.2% in the plane and +0.6% along its normal", "values": {"electron_barrier_eV": 1.24, "hole_barrier_eV": 3.87, "work_of_separation_J_per_m2": 0.74, "shortest_distance_across_A": 2.41, "interface_dipole_eV": 0.03}, "standard_errors": {}, "definitions": {"electron_barrier_eV": "The substrate's conduction edge less the Fermi level.", "hole_barrier_eV": "The Fermi level less the substrate's valence edge.", "work_of_separation_J_per_m2": "The energy to part the interface into two relaxed slabs, with the film still strained.", "shortest_distance_across_A": "The shortest distance between an atom of the substrate and one of the film.", "interface_dipole_eV": "How far joining raises the film's levels against the substrate's, from where a common vacuum level puts them."}, "search": ["the learned potential PET-MAD, with D3's dispersion, relaxed 32 placings, and has a work of separation of 0.80 J/m² for this one", "AlNbO₄ ends, before relaxing and in one cell of its face, in O, AlO at 0.4 Å, NbO₂ at 0.9 Å, NbO₂ at 1.6 Å"], "other_endings": [], "bonding": "shortest distance across 2.41 Å (Ag–O, the film's atom first); contacts within 1.17 times their covalent radii and 0.7 Å of both atoms' shortest: Ag–O 3.8 per nm² at 2.41–2.45 Å, Ag–Nb 3.8 per nm² at 2.92–3.26 Å, Ag–Al 1.3 per nm² at 2.97 Å", "structure": {"cell_A": [[-4.446, 6.187, 0.0], [-8.23, -6.187, 0.0], [0.0, 0.0, 46.08]], "symbols": "O O Al O Nb O O Nb O Al O O O O Al O Nb O O Nb O Al O O O O Al O Nb O O Nb O Al O O O O Al O Nb O O Nb O Al O O O O Al O Nb O O Nb O Al O O O O Al O Nb O O Nb O Al O O O O Al O Nb O O Nb O Al O O O O Al O Nb O O Nb O Al O O O O Al O Nb O O Nb O Al O O O O Al O Nb O O Nb O Al O O O O Al O Nb O O Nb O Al O O O O Al O Nb O O Nb O Al O O Ag Ag Ag Ag Ag Ag Ag Ag Ag Ag Ag Ag Ag Ag Ag Ag Ag Ag Ag Ag Ag Ag Ag Ag Ag Ag Ag Ag Ag Ag Ag Ag Ag Ag Ag Ag Ag Ag Ag Ag Ag Ag Ag Ag Ag Ag Ag Ag Ag Ag Ag Ag Ag Ag Ag", "substrate_atoms": 144, "positions_from_the_learned_potential_A": [[-4.24, -0.03, 7.13], [-2.5, 2.09, 7.49], [-2.54, 0.16, 7.78], [-8.68, -1.7, 7.6], [-8.95, -3.45, 8.06], [-0.73, 0.46, 7.89], [-5.29, 2.18, 8.5], [-11.69, -0.09, 8.59], [-3.64, 4.31, 8.84], [-3.58, 2.52, 9.08], [-3.34, 0.59, 9.37], [-9.76, -3.37, 9.7], [-5.49, 0.34, 10.64], [-3.71, 2.53, 10.98], [-3.63, 0.57, 11.23], [-9.79, -1.23, 11.49], [-9.93, -3.01, 11.62], [-1.87, 0.88, 11.76], [-8.25, -3.59, 12.14], [-8.41, -5.88, 12.31], [-4.76, 4.71, 12.44], [-4.61, 2.89, 12.66], [-4.5, 0.94, 12.88], [-2.76, 3.11, 13.21], [-8.46, -5.49, 14.23], [-4.83, 2.86, 14.57], [-4.72, 0.91, 14.79], [-10.91, -0.9, 15.01], [-2.82, 3.5, 15.13], [-2.98, 1.21, 15.3], [-9.36, -3.25, 15.71], [-1.29, 0.64, 15.88], [-7.76, -1.14, 16.01], [-7.62, -2.96, 16.23], [-5.61, 1.28, 16.45], [-3.88, 3.45, 16.78], [-1.35, 1.03, 17.8], [-7.84, -2.98, 18.14], [-5.84, 1.25, 18.36], [-12.03, -0.56, 18.58], [-3.93, 3.84, 18.7], [-4.09, 1.55, 18.87], [-10.47, -2.91, 19.28], [-2.4, 0.98, 19.45], [-8.88, -0.8, 19.58], [-8.73, -2.61, 19.8], [-8.62, -4.56, 20.02], [-4.99, 3.79, 20.35], [-2.46, 1.37, 21.37], [-8.95, -2.64, 21.71], [-8.84, -4.59, 21.93], [-6.8, -0.22, 22.15], [-5.04, 4.18, 22.28], [-5.21, 1.88, 22.45], [-3.35, 3.61, 22.83], [-3.53, 1.32, 22.98], [-10.0, -0.46, 23.13], [-9.83, -2.27, 23.32], [-1.51, 1.96, 23.6], [-7.98, -2.04, 23.97], [-3.66, 1.74, 24.93], [-10.1, -2.28, 25.19], [-1.71, 1.95, 25.47], [-1.62, 0.16, 25.76], [-8.11, -1.62, 25.91], [-8.21, -3.92, 26.06], [-4.52, 4.02, 26.63], [-4.59, 1.71, 26.6], [-11.13, -0.07, 26.75], [-10.94, -1.91, 26.74], [-2.68, 2.4, 27.08], [-9.24, -1.69, 27.46], [-10.57, -0.03, 7.13], [-8.84, 2.09, 7.49], [-8.88, 0.16, 7.78], [-2.34, -1.7, 7.6], [-7.06, 2.74, 8.06], [-7.07, 0.46, 7.89], [-7.18, -4.01, 8.5], [-5.35, -0.09, 8.59], [-5.53, -1.88, 8.84], [-5.48, -3.66, 9.08], [-9.68, 0.59, 9.37], [-7.87, 2.82, 9.7], [-11.82, 0.34, 10.64], [-5.6, -3.66, 10.98], [-9.97, 0.57, 11.23], [-3.45, -1.23, 11.49], [-8.04, 3.18, 11.62], [-8.21, 0.88, 11.76], [-6.36, 2.6, 12.14], [-6.52, 0.3, 12.31], [-6.65, -1.48, 12.44], [-6.5, -3.3, 12.66], [-10.84, 0.94, 12.88], [-4.66, -3.07, 13.21], [-6.57, 0.69, 14.23], [-6.73, -3.32, 14.57], [-11.06, 0.91, 14.79], [-4.58, -0.9, 15.01], [-4.71, -2.68, 15.13], [-9.32, 1.21, 15.3], [-7.47, 2.94, 15.71], [-7.63, 0.64, 15.88], [-5.87, 5.05, 16.01], [-5.73, 3.23, 16.23], [-7.51, -4.9, 16.45], [-5.77, -2.73, 16.78], [-7.68, 1.03, 17.8], [-5.95, 3.2, 18.14], [-7.73, -4.93, 18.36], [-5.69, -0.56, 18.58], [-5.82, -2.34, 18.7], [-10.43, 1.55, 18.87], [-4.14, -2.91, 19.28], [-8.74, 0.98, 19.45], [-2.54, -0.8, 19.58], [-6.84, 3.57, 19.8], [-6.73, 1.62, 20.02], [-6.88, -2.39, 20.35], [-8.8, 1.37, 21.37], [-7.06, 3.54, 21.71], [-6.95, 1.59, 21.93], [-0.46, -0.22, 22.15], [-6.94, -2.0, 22.28], [-7.11, -4.3, 22.45], [-5.24, -2.57, 22.84], [-9.87, 1.32, 22.97], [-3.65, -0.46, 23.15], [-3.49, -2.27, 23.33], [-7.85, 1.96, 23.6], [-6.07, 4.14, 23.98], [-10.01, 1.73, 24.92], [-3.76, -2.3, 25.2], [-8.05, 1.95, 25.47], [-7.96, 0.17, 25.76], [-6.21, 4.56, 25.92], [-6.32, 2.27, 26.09], [-6.41, -2.17, 26.57], [-6.49, -4.47, 26.58], [-4.79, -0.08, 26.75], [-4.61, -1.92, 26.75], [-9.05, 2.39, 27.09], [-2.91, -1.69, 27.48], [-11.54, -0.51, 38.95], [-4.31, 4.36, 36.57], [-0.59, -0.34, 34.21], [-11.63, -0.54, 31.85], [-4.41, 4.32, 29.52], [-8.89, 0.62, 38.95], [-9.89, -0.7, 36.57], [-10.62, 0.79, 34.21], [-8.99, 0.58, 31.84], [-9.98, -0.72, 29.53], [-6.24, 1.74, 38.95], [-7.24, 0.42, 36.57], [-7.97, 1.91, 34.21], [-6.35, 1.72, 31.87], [-7.33, 0.39, 29.5], [-1.22, 1.18, 38.95], [-2.23, -0.14, 36.57], [-2.95, 1.35, 34.21], [-1.33, 1.14, 31.81], [-2.34, -0.2, 29.47], [-6.81, -3.88, 38.95], [-7.81, -5.2, 36.57], [-8.53, -3.71, 34.21], [-6.9, -3.91, 31.84], [-7.9, -5.24, 29.48], [-4.16, -2.76, 38.95], [-9.61, 2.11, 36.57], [-5.89, -2.59, 34.21], [-4.24, -2.8, 31.86], [-9.72, 2.09, 29.48], [-5.95, 4.55, 38.95], [-6.96, 3.24, 36.57], [-3.24, -1.46, 34.21], [-6.05, 4.52, 31.85], [-7.04, 3.16, 29.48], [-3.59, 2.87, 38.95], [-4.59, 1.55, 36.57], [-5.32, 3.04, 34.21], [-3.67, 2.84, 31.86], [-4.72, 1.53, 29.55], [-9.17, -2.19, 38.95], [-1.95, 2.67, 36.57], [-10.9, -2.03, 34.21], [-9.27, -2.25, 31.82], [-2.06, 2.58, 29.44], [-6.52, -1.07, 38.95], [-7.53, -2.39, 36.57], [-8.25, -0.9, 34.21], [-6.65, -1.1, 31.89], [-7.61, -2.46, 29.46], [-3.87, 0.05, 38.95], [-4.88, -1.26, 36.57], [-5.6, 0.22, 34.21], [-3.95, 0.03, 31.89], [-5.03, -1.26, 29.63]], "relaxed_positions_A": [[-4.24, -0.03, 7.13], [-2.5, 2.09, 7.49], [-2.54, 0.16, 7.78], [-8.68, -1.7, 7.6], [-8.95, -3.45, 8.06], [-0.73, 0.46, 7.89], [-5.29, 2.18, 8.5], [-11.69, -0.09, 8.59], [-3.64, 4.31, 8.84], [-3.58, 2.52, 9.08], [-3.34, 0.59, 9.37], [-9.76, -3.37, 9.7], [-5.49, 0.34, 10.64], [-3.71, 2.53, 10.98], [-3.63, 0.57, 11.23], [-9.79, -1.23, 11.49], [-9.93, -3.01, 11.62], [-1.87, 0.88, 11.76], [-8.25, -3.59, 12.14], [-8.41, -5.88, 12.31], [-4.76, 4.71, 12.44], [-4.61, 2.89, 12.66], [-4.5, 0.94, 12.88], [-2.76, 3.11, 13.21], [-8.46, -5.49, 14.23], [-4.83, 2.86, 14.57], [-4.72, 0.91, 14.79], [-10.91, -0.9, 15.01], [-2.82, 3.5, 15.13], [-2.98, 1.21, 15.3], [-9.36, -3.25, 15.71], [-1.29, 0.64, 15.88], [-7.76, -1.14, 16.01], [-7.62, -2.96, 16.23], [-5.61, 1.28, 16.45], [-3.88, 3.45, 16.78], [-1.35, 1.03, 17.8], [-7.84, -2.98, 18.14], [-5.84, 1.25, 18.36], [-12.03, -0.56, 18.58], [-3.93, 3.84, 18.7], [-4.09, 1.55, 18.87], [-10.47, -2.91, 19.28], [-2.4, 0.98, 19.45], [-8.88, -0.8, 19.58], [-8.73, -2.61, 19.8], [-8.62, -4.56, 20.02], [-4.99, 3.79, 20.35], [-2.46, 1.37, 21.37], [-8.95, -2.64, 21.71], [-8.84, -4.59, 21.93], [-6.8, -0.22, 22.15], [-5.04, 4.18, 22.28], [-5.21, 1.89, 22.43], [-3.35, 3.62, 22.82], [-3.52, 1.33, 23.01], [-9.99, -0.45, 23.12], [-9.82, -2.26, 23.33], [-1.5, 1.96, 23.59], [-7.98, -2.04, 23.95], [-3.63, 1.73, 24.93], [-10.1, -2.27, 25.18], [-1.72, 1.94, 25.48], [-1.61, 0.15, 25.74], [-8.12, -1.63, 25.92], [-8.21, -3.92, 26.06], [-4.52, 4.0, 26.61], [-4.61, 1.71, 26.62], [-11.15, -0.07, 26.77], [-10.94, -1.92, 26.75], [-2.67, 2.39, 27.08], [-9.24, -1.68, 27.45], [-10.57, -0.03, 7.13], [-8.84, 2.09, 7.49], [-8.88, 0.16, 7.78], [-2.34, -1.7, 7.6], [-7.06, 2.74, 8.06], [-7.07, 0.46, 7.89], [-7.18, -4.01, 8.5], [-5.35, -0.09, 8.59], [-5.53, -1.88, 8.84], [-5.48, -3.66, 9.08], [-9.68, 0.59, 9.37], [-7.87, 2.82, 9.7], [-11.82, 0.34, 10.64], [-5.6, -3.66, 10.98], [-9.97, 0.57, 11.23], [-3.45, -1.23, 11.49], [-8.04, 3.18, 11.62], [-8.21, 0.88, 11.76], [-6.36, 2.6, 12.14], [-6.52, 0.3, 12.31], [-6.65, -1.48, 12.44], [-6.5, -3.3, 12.66], [-10.84, 0.94, 12.88], [-4.66, -3.07, 13.21], [-6.57, 0.69, 14.23], [-6.73, -3.32, 14.57], [-11.06, 0.91, 14.79], [-4.58, -0.9, 15.01], [-4.71, -2.68, 15.13], [-9.32, 1.21, 15.3], [-7.47, 2.94, 15.71], [-7.63, 0.64, 15.88], [-5.87, 5.05, 16.01], [-5.73, 3.23, 16.23], [-7.51, -4.9, 16.45], [-5.77, -2.73, 16.78], [-7.68, 1.03, 17.8], [-5.95, 3.2, 18.14], [-7.73, -4.93, 18.36], [-5.69, -0.56, 18.58], [-5.82, -2.34, 18.7], [-10.43, 1.55, 18.87], [-4.14, -2.91, 19.28], [-8.74, 0.98, 19.45], [-2.54, -0.8, 19.58], [-6.84, 3.57, 19.8], [-6.73, 1.62, 20.02], [-6.88, -2.39, 20.35], [-8.8, 1.37, 21.37], [-7.06, 3.54, 21.71], [-6.95, 1.59, 21.93], [-0.46, -0.22, 22.15], [-6.94, -2.0, 22.28], [-7.1, -4.29, 22.43], [-5.24, -2.57, 22.83], [-9.86, 1.33, 23.01], [-3.65, -0.45, 23.14], [-3.48, -2.27, 23.34], [-7.84, 1.96, 23.59], [-6.08, 4.14, 23.95], [-9.97, 1.71, 24.93], [-3.75, -2.29, 25.19], [-8.06, 1.94, 25.48], [-7.94, 0.15, 25.74], [-6.22, 4.55, 25.92], [-6.32, 2.27, 26.08], [-6.41, -2.19, 26.57], [-6.49, -4.47, 26.61], [-4.81, -0.08, 26.73], [-4.61, -1.92, 26.75], [-9.03, 2.39, 27.08], [-2.9, -1.68, 27.47], [-11.51, -0.55, 38.92], [-4.29, 4.32, 36.55], [-0.57, -0.38, 34.19], [-11.62, -0.58, 31.84], [-4.4, 4.3, 29.51], [-8.86, 0.58, 38.92], [-9.87, -0.74, 36.55], [-10.59, 0.74, 34.19], [-8.98, 0.56, 31.83], [-9.99, -0.74, 29.54], [-6.22, 1.7, 38.92], [-7.22, 0.38, 36.55], [-7.95, 1.87, 34.19], [-6.33, 1.69, 31.86], [-7.33, 0.36, 29.5], [-1.2, 1.14, 38.92], [-2.21, -0.18, 36.55], [-2.93, 1.31, 34.19], [-1.31, 1.11, 31.8], [-2.33, -0.22, 29.47], [-6.78, -3.92, 38.92], [-7.79, -5.24, 36.55], [-8.51, -3.75, 34.19], [-6.89, -3.94, 31.84], [-7.88, -5.27, 29.45], [-4.14, -2.8, 38.92], [-9.59, 2.07, 36.55], [-5.86, -2.63, 34.19], [-4.23, -2.82, 31.83], [-9.73, 2.07, 29.46], [-5.93, 4.51, 38.92], [-6.94, 3.19, 36.55], [-3.22, -1.51, 34.19], [-6.04, 4.5, 31.84], [-7.04, 3.13, 29.47], [-3.57, 2.83, 38.92], [-4.57, 1.51, 36.55], [-5.3, 2.99, 34.19], [-3.66, 2.81, 31.85], [-4.72, 1.51, 29.53], [-9.15, -2.24, 38.92], [-1.92, 2.63, 36.55], [-10.88, -2.07, 34.19], [-9.26, -2.27, 31.81], [-2.05, 2.56, 29.44], [-6.5, -1.11, 38.92], [-7.51, -2.43, 36.55], [-8.23, -0.94, 34.19], [-6.64, -1.13, 31.87], [-7.59, -2.49, 29.46], [-3.85, 0.01, 38.92], [-4.86, -1.31, 36.55], [-5.58, 0.18, 34.19], [-3.94, 0.0, 31.87], [-5.03, -1.28, 29.62]], "largest_force_eV_per_A": 0.058}, "notes_on_the_results": {"known_limit": "Against measurements of liquid metals on crystals with a gap, this method's works of separation did worse than predicting no change. They are those of ideal, clean faces, and can be many times the measured ones, above all on diamond, SiC and nitrides. Our DFT code often warns that a k-mesh, which is shifted off Γ, lacks the crystal's symmetry. For 107 bulk crystals with that warning, the HSE06 gaps were within 0.1 eV of VASP's. Its effect on the slabs is untested. "}, "run_times": ["structure search with the learned potential PET-MAD and D3 (199 atoms): 486 s on 16 vCPUs (Intel Xeon).", "r²SCAN+rVV10 potentials and edges of a bulk crystal in our DFT code (12 atoms): 6 s on 16 vCPUs (AMD EPYC).", "HSE06 band edges of a bulk crystal in our DFT code (12 atoms): 10 s on 16 vCPUs (AMD EPYC).", "r²SCAN+rVV10 relaxation of a slab in our DFT code, 3 runs (55 to 199 atoms): 18 to 871 s each on 16 vCPUs (Intel Xeon).", "r²SCAN+rVV10 single point of a slab in our DFT code (199 atoms): 297 s on 60 vCPUs (Intel Xeon).", "r²SCAN+rVV10 single point of a slab in our DFT code, 2 runs (55 to 144 atoms): 76 to 242 s each on 16 vCPUs (Intel Xeon)."]}